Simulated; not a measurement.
{"property": "how strain changes a point defect's energies", "host": "polar Hf0.5Zr0.5O2 with its cations ordered", "formula": "HfZrO4", "defect": "F on a site of O paired with Mg on a site of Hf", "symbol": "F_O–Mg_Hf", "method": "Plane-wave PAW DFT, in a supercell of 144 sites with one k-point away from Γ, Gaussian smearing of 0.01 eV and no symmetry, at 0 K and without vibrations, dispersion or spin–orbit coupling. Each charge starts from its own lowest site, structure and spin, which a search of many sites, rebonded shapes and random moves had found in r²SCAN and HSE06, without strain and with an older build. HSE06 relaxed the atoms to 0.005 eV/Å without strain, and to 0.01 at each strain of the series. DD-r²SCAN and r²SCAN each moved the atoms again, without strain. Each method has its own lattice and elastic constants, and its cutoff's middle is 510 eV in HSE06, 570 eV in DD-r²SCAN and 570 eV in r²SCAN. DD-r²SCAN is a dielectric-dependent global hybrid on r²SCAN, whose 20.5% of exact exchange is the inverse of r²SCAN's optical permittivity. Each relaxed cell was searched for lower electronic states. A strained one starts from the unstrained structure and magnetic order, so another form may come lower under strain. Dipoles come from the stress less the perfect supercell's, averaged over the defect's own symmetry. Charged formation energies have Kumagai and Oba's correction, with r²SCAN's static permittivity and its slope in the strain. Their dipoles take the band edge's own slope, in place of the program's estimated offset.", "known_error": "Against measurements, and as a share of their mean size, HSE06 missed the volumes of 12 dopants in Si, Ge, GaAs and diamond by 20% on average, the pressure shifts of 16 levels in Si, Ge, GaAs and InP by 19%, and the traceless dipoles of 6 defects in Si and diamond by 26%, with every clear sign right. Most of those levels' shifts are largely the band's own. No other host was checked, and so no oxide or nitride.", "definitions": "Strain and stress are positive in tension. The conventional cell's a lies along x and its b in the plane of x and y, and tensors are listed as xx, yy, zz, yz, xz and xy. The elastic dipole is minus the formation energy's slope in the strain, with the atoms' chemical potentials fixed. The relaxation volume is that energy's slope in the pressure, where 1 Å³ is 6.24 meV/GPa. It's the crystal's change of volume at a fixed number of sites. An atom's listed neighbours are only its nearest, and may leave out bonds that are over about a tenth longer. A charged defect's values depend on where its electrons go, and have the Fermi level tied to the valence band's top unless they name the conduction band. Where a strain splits either edge, dipoles and slopes take its mean, while the series takes the highest valence state and the lowest conduction one. Under biaxial strain the crystal is a film on the named plane with a free face, and under uniaxial stress a bar along the named direction with free sides, both by linear elasticity. The values hold only for the printed form and its copies under the host's symmetry. Any form on an unlike site or along an unlike bond wasn't strained, though it can lie close in energy and have slopes of the other sign.", "notes": ["By the search it can also take the charge +1, at which it wasn't strained."], "host_crystal": {"space_group": "Pc", "a_b_c_Å": {"HSE06": [5.256, 5.046, 5.072], "DD-r²SCAN": [5.242, 5.034, 5.059], "r²SCAN": [5.265, 5.051, 5.078]}, "β_in_HSE06_degrees": 90.2, "volume_per_atom_Å3": {"HSE06": 11.21, "DD-r²SCAN": 11.13, "r²SCAN": 11.25}, "bulk_modulus_GPa": {"HSE06": 215, "DD-r²SCAN": 227, "r²SCAN": 214}, "elastic_constants_in_HSE06_GPa": {"C11": 370, "C12": 141, "C13": 105, "C22": 415, "C23": 132, "C25": 3, "C33": 406, "C35": 3, "C44": 95, "C46": -2, "C55": 88, "C66": 130}, "band_gap_eV": {"HSE06": 5.63, "DD-r²SCAN": 6.36, "r²SCAN": 4.47}, "gap_under_pressure_meV_per_GPa": {"HSE06": 10.9, "DD-r²SCAN": 13.5, "r²SCAN": 13.0}, "dipole_to_add_per_unit_charge_for_the_conduction_band_in_HSE06_eV": [-0.3, 3.6, 4.3, 0.0, 0.6, 0.0]}, "states": [{"charge": -1, "net_spin_μB": 0, "structure_in_HSE06": {"point_group_within_0.1_Å": "1", "in_words": "One Mg has 1 F at 2.10 Å, 5 O at 2.10 to 2.21 Å and 1 O at 2.51 Å, and lies 0.18 Å from a site of Hf, which in the perfect crystal has 7 neighbours at a mean 2.15 Å. One F has 1 Mg at 2.10 Å, 1 Hf at 2.25 Å and 1 Zr at 2.28 Å, and lies on a site of O, which in the perfect crystal has 3 neighbours at a mean 2.11 Å.", "nearest_atoms_Å": ["Mg 0.49 -0.83 0.41", "F -0.49 0.83 -0.43", "O -1.02 -1.79 1.52", "O 0.92 0.22 2.19", "O 2.10 0.25 -0.48", "O 1.65 -2.18 1.58", "O 1.49 -2.22 -1.00", "Hf -2.31 1.93 0.31", "Zr 0.09 1.93 -2.33", "O -1.27 -1.85 -1.07"]}, "Bader_charges_and_volumes_in_HSE06": "Mg +1.78 e and 4.9 Å³; F -0.85 e and 12.2 Å³; the perfect host's Hf +2.78 e and 9.7 Å³; the perfect host's O -1.38 e and 11.9 Å³; the perfect host's Zr +2.74 e and 9.8 Å³", "elastic_dipole_eV": {"HSE06": [-1.0, 1.4, 3.3, -0.4, 0.7, -0.7], "DD-r²SCAN": [-1.4, 1.1, 3.2, -0.4, 0.5, -0.8], "r²SCAN": [-1.3, 1.1, 3.2, -0.5, 0.5, -0.7]}, "relaxation_volume_Å3": {"HSE06": 0.8, "DD-r²SCAN": 0.7, "r²SCAN": 0.7}, "relaxation_volume_with_the_Fermi_level_at_the_conduction_band_Å3": {"HSE06": -0.9, "DD-r²SCAN": -1.5, "r²SCAN": -1.4}, "slopes_of_the_formation_energy": {"meV_per_%_of_biaxial_strain": {"(0 0 1)": {"HSE06": 16, "DD-r²SCAN": 22, "r²SCAN": 21}}, "meV_per_%_of_strain_under_uniaxial_stress": {"[1 0 0]": {"HSE06": 19, "DD-r²SCAN": 23, "r²SCAN": 21}}}}], "agreement_of_the_methods": "Each of the defect's volumes and slopes has 3 methods. Of the 4 that aren't close to zero, they agree on every sign, and their range is a median 25% of the largest size.", "series_in_HSE06": {"hydrostatic_pressure": {"volume_change_%": [-1.5, 0.0, 1.5], "pressure_GPa": [3.38, 0.0, -3.06], "band_gap_eV": [5.668, 5.627, 5.598], "charge_-1": {"change_in_formation_energy_meV": [13, 0, -20], "mean_distance_from_Mg_to_its_1_nearest_F_Å": [2.083, 2.099, 2.116], "mean_distance_from_F_to_its_1_nearest_Mg_Å": [2.083, 2.099, 2.116]}}, "biaxial_strain_on_(0 0 1)": {"strain_%": [-2.0, -1.0, 0.0, 1.0, 2.0], "stress_GPa": [-10.21, -4.89, 0.0, 4.36, 8.01], "volume_change_per_unit_strain": 1.42, "band_gap_eV": [5.648, 5.638, 5.627, 5.625, 5.643], "rise_of_the_valence_top_beyond_its_mean_slope_meV": [0, -1, 0, -4, -19], "charge_-1": {"change_in_formation_energy_meV": [-82, -27, 0, 7, 1], "mean_distance_from_Mg_to_its_1_nearest_F_Å": [2.051, 2.074, 2.099, 2.126, 2.154], "mean_distance_from_F_to_its_1_nearest_Mg_Å": [2.051, 2.074, 2.099, 2.126, 2.154]}}, "uniaxial_stress_along_[1 0 0]": {"strain_%": [-1.0, 0.0, 1.0], "stress_GPa": [-3.24, 0.0, 2.98], "volume_change_per_unit_strain": 0.55, "band_gap_eV": [5.607, 5.627, 5.648], "charge_-1": {"change_in_formation_energy_meV": [-24, 0, 15], "mean_distance_from_Mg_to_its_1_nearest_F_Å": [2.102, 2.099, 2.097], "mean_distance_from_F_to_its_1_nearest_Mg_Å": [2.102, 2.099, 2.097]}}}, "run_times": ["HSE06 relaxation and search for lower states of the perfect supercell, in the DFT code (144 atoms): 38 s on one H100.", "HSE06 relaxation and search for lower states, in the DFT code (144 atoms): 2,419 s on 16 vCPUs (Intel Xeon).", "HSE06 relaxations and searches for lower states under strain of the perfect supercell, in the DFT code, 2 runs (144 atoms): 71 to 140 s each on one H200.", "HSE06 relaxations and searches for lower states under strain of the perfect supercell, in the DFT code (144 atoms): 72 s on one H100.", "HSE06 relaxations and searches for lower states under strain, in the DFT code (144 atoms): 264 s on one H100.", "DD-r²SCAN relaxation and search for lower states of the perfect supercell, in the DFT code (144 atoms): 51 s on one H100.", "DD-r²SCAN relaxation and search for lower states, in the DFT code (144 atoms): 63 s on one H100.", "r²SCAN relaxation and search for lower states of the perfect supercell, in the DFT code (144 atoms): 185 s on 8 vCPUs (AMD EPYC).", "r²SCAN relaxation and search for lower states, in the DFT code (144 atoms): 363 s on 8 vCPUs (Intel Xeon)."]}